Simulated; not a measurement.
{"what": "Exchange of hydroxide, oxide or water for Cl⁻, and a proton, to give Mo(VI) with 1 × chloride, at a net charge of −2", "ligand": {"name": "chloride", "as_a_neutral_molecule": "HCl", "SMILES_without_its_movable_protons,_and_with_its_donors_numbered": "[Cl-:1]"}, "about": "An equilibrium in water at 25 °C and infinite dilution, of the sort that decides what wet etches, cleans and polishes dissolve and keep in solution. A complex here has one central atom, and is given in its lowest form found, with whatever number of bound waters that has. Ions and ligands are crossed to fill series, so many of these species would really precipitate, polymerise or react further, or form too slowly to be seen, and none of that is considered.", "series": ["Exchange of hydroxide, oxide or water for Cl⁻, and a proton, to give M(VI) with 1 × chloride, at a net charge of −2", "Exchange of hydroxide, oxide or water for L, with a charge of −1, and a proton, to give Mo(VI) with 1 × L, at a net charge of −2", "Exchange of hydroxide, oxide or water for Cl⁻, and a proton, to give Mo(VI) with n × chloride, at a net charge of −2", "Exchange of hydroxide, oxide or water for Cl⁻, and a proton, to give Mo(VI) with 1 × chloride, at a net charge of q"], "method": "The learned potential OrbMol-v2, with a cheap continuum and corrections from DFT, searched the number of bound waters, the donors, the protons' places, the shape and the conformation. The lowest forms were then relaxed in B3LYP-D4 by PySCF, in C-PCM water with SMD's radii, with def2-SVP on H to F, def2-TZVP on heavier atoms (less the main groups' f functions), and diffuse functions on N, chalcogens and halogens.", "no_result": "No stable form of Mo(VI) with 1 × chloride, at a net charge of −2, was found. As DFT relaxed it: in 13 attempts, a ligand came off the centre. That doesn't show that there is none.", "run_times": ["a search by a learned potential (OrbMol-v2, with a cheap continuum), with single points by B3LYP-D4 in C-PCM water in PySCF, 3 runs (3 to 14 atoms): 18 to 62 s each on 8 vCPUs (AMD EPYC, Intel Xeon).", "relaxation of the likeliest forms by B3LYP-D4 in C-PCM water, in PySCF, 3 runs (3 to 5 atoms): 17 to 63 s each on 4 vCPUs (AMD EPYC).", "a search by a learned potential (OrbMol-v2, with a cheap continuum), with single points and forces by B3LYP-D4 in C-PCM water in PySCF, 2 runs (13 to 14 atoms): 142 to 152 s each on 8 vCPUs (AMD EPYC).", "relaxation of the likeliest forms by B3LYP-D4 in C-PCM water, in PySCF, 5 runs (10 to 11 atoms): 75 to 217 s each on 8 vCPUs (AMD EPYC, Intel Xeon).", "a search by a learned potential (OrbMol-v2, with a cheap continuum and a closed-shell stand-in for the centre), with single points by B3LYP-D4 in C-PCM water in PySCF (11 atoms): 65 s on 8 vCPUs (AMD EPYC).", "a search by a learned potential (OrbMol-v2, with a cheap continuum and a closed-shell stand-in for the centre), with single points and forces by B3LYP-D4 in C-PCM water in PySCF, 2 runs (13 to 14 atoms): 149 to 167 s each on 8 vCPUs (AMD EPYC).", "vibrations by B3LYP-D4 in C-PCM water, in PySCF, 2 runs (3 to 5 atoms): 5 to 63 s each on 4 vCPUs (AMD EPYC).", "def2-TZVPD single points in PySCF, in four functionals in SMD water, and in ωB97M-V also in C-PCM and a vacuum, 3 runs (1 to 5 atoms): 9 to 120 s each on 4 vCPUs (AMD EPYC).", "a search for forms with more bound waters by a learned potential (OrbMol-v2, with a cheap continuum), with single points by B3LYP-D4 in C-PCM water in PySCF (11 atoms): 34 s on 8 vCPUs (AMD EPYC).", "a search of outer waters by a learned potential (OrbMol-v2, with a cheap continuum), 6 runs (37 to 41 atoms): 419 to 880 s each on 32 vCPUs (AMD EPYC).", "relaxation with outer waters by B3LYP-D4 in C-PCM water, in PySCF, 9 runs (37 to 41 atoms): 310 to 1,314 s each on 16 vCPUs (AMD EPYC, Intel Xeon).", "a search of outer waters by a learned potential (OrbMol-v2, with a cheap continuum), with a closed-shell stand-in for the centre, 3 runs (41 atoms): 423 to 553 s each on 32 vCPUs (Intel Xeon).", "vibrations with outer waters by B3LYP-D4 in C-PCM water, in PySCF, 6 runs (37 to 41 atoms): 642 to 1,616 s each on 32 vCPUs (AMD EPYC).", "def2-TZVPD single points in PySCF, in three functionals in SMD water, 3 runs (41 atoms): 561 to 827 s each on 16 vCPUs (AMD EPYC, Intel Xeon).", "single point by B3LYP-D4 in C-PCM water, in PySCF (1 atoms): 11 s on 4 vCPUs (AMD EPYC).", "def2-TZVPD single points in PySCF, in three functionals in SMD water, 3 runs (37 atoms): 535 to 639 s each on 8 vCPUs (AMD EPYC, Intel Xeon)."]}